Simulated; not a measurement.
{"material": "C2/m MgV₂O₆(001) on Cmc2₁ Zn₂PN₃(100)", "family": "junctions of semiconductors and insulators", "design": {"substrate": "Zn2PN3", "film": "MgV2O6", "fit": 1}, "method": "One abrupt interface between two stoichiometric slabs in vacuum, at 0 K, with the film strained to the substrate. Indices are on the axes of each space group's standard setting. Each crystal was relaxed beforehand in r²SCAN+rVV10 in VASP. The learned potential PET-MAD ranked its faces and endings, and with D3 chose the arrangement, and but for magnetic metals and some other magnets set the film's thinning and inner displacements and each slab's far face, which DFT holds as they are. r²SCAN+rVV10 in our DFT code (PAW, 480 eV, dipole correction) relaxed up to 6 Å on each side of the interface, and the same atoms of each slab alone, for up to three pairs of endings. The values are those of the pair with the highest work of separation less the cost of its two cuts, which is the potential's less what the bare slabs gain in DFT. Band edges are those of the unstrained bulk crystals in HSE06, plus any spin–orbit shift from r²SCAN in VASP, lined up by the atoms' potentials in each slab's middle, and followed to the interface along any field there.", "check_against_measurements": {"summary": "The valence offsets were compared with published measurements on 103 pairs, whatever face was measured, and the conduction offsets on 40, many of them derived from measured gaps. They were 0.91 and 0.93 eV off (root mean square). Half of the valence offsets were within 0.38 eV, but 19 missed by over 1 eV, and the worst by 3.9 eV. Sorted afterwards, those with a face that is said to be made neutral by a partly filled plane, or with a warning of a field, did no better than predicting no change, and those with a gap of over 6 eV were about 1.2 eV off. The work and the dipole are unchecked. About a fifth of the library was added after this comparison: most of its magnets, ordered alloys and semimetals, every crystal of over 24 atoms, and those with Pr, Nd or a noble gas.", "properties": {"valence offset": {"bar": "missed, with a mean error in a change of 0.92 eV, against a bar of 0.35 and 1.76 for predicting no change", "least_change_taken_as_resolved": "0.95 eV"}, "conduction offset": {"bar": "missed, with a mean error in a change of 0.70 eV, against a bar of 0.35 and 1.42 for predicting no change", "least_change_taken_as_resolved": "0.95 eV"}}}, "known_limit": "Our DFT code often warns that a k-mesh, which is shifted off Γ, lacks the crystal's symmetry. For 107 bulk crystals with that warning, the HSE06 gaps were within 0.1 eV of VASP's. Its effect on the slabs is untested.", "warnings": ["Nothing tests how far the two crystals would react in time, or whether this interface could be grown. Other faces, endings or oxygen contents can give very different values."], "caution": "Some of these results are doubtful; see the notes after them.", "substrate": {"formula": "Zn2PN3", "space_group": "Cmc2_1", "lattice_lengths_A": [9.309, 5.438, 4.92], "face": "(100)", "cells_in_the_ending": 1, "outer_planes_before_relaxing": "Zn₂N₂, P₂N₂ at 1.5 Å, Zn₂N₂ at 3.0 Å", "on_the_relaxed_bare_face": "each element's outermost atom lies at a depth of 0.0 Å for N, 0.1 Å for Zn and 1.3 Å for P", "hse06_gap_eV": 4.21, "r2scan_rvv10_gap_without_spin_orbit_coupling_eV": 3.13, "spin_orbit_coupling_included": true, "bare_ionisation_energy_eV": 6.09, "bare_electron_affinity_eV": 1.88}, "film": {"formula": "MgV2O6", "space_group": "C2/m", "lattice_lengths_A": [9.242, 3.469, 6.634], "face": "(001)", "cells_in_the_ending": 1, "outer_planes_before_relaxing": "O, V at 0.5 Å, O at 0.9 Å, O at 2.0 Å", "on_the_relaxed_bare_face": "each element's outermost atom lies at a depth of 0.0 Å for O, 0.7 Å for V and 2.8 Å for Mg", "note": "The lattice lengths are the unstrained crystal's, and the bare levels the strained film's.", "hse06_gap_eV": 3.98, "r2scan_rvv10_gap_without_spin_orbit_coupling_eV": 2.85, "spin_orbit_coupling_included": false, "bare_ionisation_energy_eV": 8.03, "bare_electron_affinity_eV": 4.05}, "fit": "5 cells of MgV₂O₆(001) on 3 of Zn₂PN₃(100), with [110] along [001], in 80.3 Å² and 279 atoms; the film is strained by +3.7% and −3.4% in the plane and +0.5% along its normal", "values": {"valence_offset_eV": -2.32, "conduction_offset_eV": -2.55, "work_of_separation_J_per_m2": 0.71, "shortest_distance_across_A": 1.9, "interface_dipole_eV": -0.38, "alignment": "staggered (type II), with the lower conduction edge in MgV₂O₆ and the higher valence edge in Zn₂PN₃"}, "standard_errors": {}, "definitions": {"valence_offset_eV": "The film's valence edge less the substrate's.", "conduction_offset_eV": "The film's conduction edge less the substrate's.", "work_of_separation_J_per_m2": "The energy to part the interface into two relaxed slabs, with the film still strained.", "shortest_distance_across_A": "The shortest distance between an atom of the substrate and one of the film.", "interface_dipole_eV": "How far joining raises the film's levels against the substrate's, from where a common vacuum level puts them."}, "search": ["the learned potential PET-MAD, with D3's dispersion, relaxed 32 placings, and has a work of separation of 0.79 J/m² for this one", "Zn₂PN₃ ends, before relaxing and in one cell of its face, in Zn₂N₂, P₂N₂ at 1.5 Å, Zn₂N₂ at 3.0 Å", "MgV₂O₆ ends, before relaxing and in one cell of its face, in O, V at 0.5 Å, O at 0.9 Å, O at 2.0 Å"], "other_endings": [], "bonding": "shortest distance across 1.90 Å (O–Zn, the film's atom first); contacts within 1.17 times their covalent radii and 0.7 Å of both atoms' shortest: O–Zn 3.7 per nm² at 1.90–2.17 Å, V–N 1.2 per nm² at 1.91 Å", "structure": {"cell_A": [[4.92, 0.0, 0.0], [0.0, 16.313, 0.0], [0.0, 0.0, 50.4]], "symbols": "Zn Zn N N P P N N N N Zn Zn Zn Zn N N P P N N N N Zn Zn Zn Zn N N P P N N N N Zn Zn Zn Zn N N P P N N N N Zn Zn Zn Zn N N P P N N N N Zn Zn Zn Zn N N P P N N N N Zn Zn Zn Zn N N P P N N N N Zn Zn Zn Zn N N P P N N N N Zn Zn Zn Zn N N P P N N N N Zn Zn Zn Zn N N P P N N N N Zn Zn Zn Zn N N P P N N N N Zn Zn Zn Zn N N P P N N N N Zn Zn O V O O Mg O O V O O V O O Mg O O V O O V O O Mg O O V O O V O O Mg O O V O O V O O Mg O O V O O V O O Mg O O V O O V O O Mg O O V O O V O O Mg O O V O O V O O Mg O O V O O V O O Mg O O V O O V O O Mg O O V O O V O O Mg O O V O O V O O Mg O O V O O V O O Mg O O V O O V O O Mg O O V O", "substrate_atoms": 144, "positions_from_the_learned_potential_A": [[2.55, 3.49, 6.88], [0.09, 1.95, 6.88], [4.45, 3.79, 6.8], [1.99, 1.64, 6.79], [2.39, 0.88, 8.15], [4.85, 4.56, 8.15], [4.11, 0.65, 8.16], [1.65, 4.79, 8.17], [2.0, 1.65, 9.52], [4.46, 3.79, 9.52], [0.0, 1.85, 9.75], [2.47, 3.58, 9.75], [2.46, 0.87, 11.3], [4.92, 4.57, 11.3], [4.45, 1.07, 11.5], [1.99, 4.37, 11.5], [2.4, 3.59, 12.84], [4.86, 1.85, 12.84], [4.1, 3.36, 12.84], [1.64, 2.08, 12.84], [1.99, 4.37, 14.19], [4.45, 1.07, 14.19], [4.92, 4.57, 14.38], [2.46, 0.87, 14.38], [2.46, 3.58, 15.96], [4.92, 1.85, 15.96], [4.45, 3.79, 16.15], [1.99, 1.65, 16.15], [2.4, 0.87, 17.5], [4.86, 4.57, 17.5], [4.1, 0.64, 17.5], [1.64, 4.79, 17.5], [1.99, 1.66, 18.82], [4.45, 3.79, 18.83], [4.92, 1.86, 19.03], [2.46, 3.58, 19.01], [2.45, 0.86, 20.6], [4.91, 4.58, 20.61], [4.45, 1.07, 20.76], [1.99, 4.39, 20.72], [2.38, 3.63, 22.1], [4.86, 1.86, 22.12], [4.1, 3.39, 22.09], [1.66, 2.09, 22.1], [1.94, 4.41, 23.39], [4.48, 1.11, 23.46], [0.04, 4.46, 23.61], [2.54, 0.96, 23.65], [2.55, 8.92, 6.88], [0.09, 7.39, 6.88], [4.45, 9.23, 6.8], [1.99, 7.08, 6.79], [2.39, 6.32, 8.15], [4.85, 10.0, 8.15], [4.11, 6.09, 8.16], [1.65, 10.23, 8.17], [2.0, 7.09, 9.52], [4.46, 9.23, 9.52], [0.0, 7.29, 9.75], [2.47, 9.02, 9.75], [2.46, 6.3, 11.3], [4.92, 10.01, 11.3], [4.45, 6.5, 11.5], [1.99, 9.81, 11.5], [2.4, 9.02, 12.84], [4.86, 7.29, 12.84], [4.1, 8.8, 12.84], [1.64, 7.51, 12.84], [1.99, 9.81, 14.19], [4.45, 6.5, 14.19], [4.92, 10.01, 14.38], [2.46, 6.3, 14.38], [2.46, 9.02, 15.96], [4.92, 7.29, 15.96], [4.45, 9.22, 16.15], [1.99, 7.09, 16.15], [2.4, 6.31, 17.5], [4.86, 10.01, 17.5], [4.1, 6.08, 17.5], [1.64, 10.23, 17.5], [1.98, 7.1, 18.85], [4.44, 9.21, 18.84], [4.9, 7.28, 19.1], [2.45, 9.03, 19.07], [2.42, 6.33, 20.66], [4.9, 10.03, 20.61], [4.42, 6.51, 20.94], [1.97, 9.81, 20.83], [2.35, 9.08, 22.24], [4.84, 7.34, 22.25], [4.08, 8.84, 22.21], [1.61, 7.53, 22.25], [1.97, 9.88, 23.55], [4.38, 6.61, 23.68], [4.92, 10.11, 23.58], [2.43, 6.22, 23.77], [2.55, 14.36, 6.88], [0.09, 12.83, 6.88], [4.45, 14.67, 6.8], [1.99, 12.52, 6.79], [2.39, 11.76, 8.15], [4.85, 15.43, 8.15], [4.11, 11.53, 8.16], [1.65, 15.66, 8.17], [2.0, 12.52, 9.52], [4.46, 14.67, 9.52], [0.0, 12.73, 9.75], [2.47, 14.46, 9.75], [2.46, 11.74, 11.3], [4.92, 15.45, 11.3], [4.45, 11.94, 11.5], [1.99, 15.25, 11.5], [2.4, 14.46, 12.84], [4.86, 12.73, 12.84], [4.1, 14.24, 12.84], [1.64, 12.95, 12.84], [1.99, 15.25, 14.19], [4.45, 11.94, 14.19], [4.92, 15.45, 14.38], [2.46, 11.74, 14.38], [2.46, 14.46, 15.96], [4.92, 12.73, 15.96], [4.45, 14.66, 16.15], [1.99, 12.53, 16.15], [2.4, 11.74, 17.5], [4.86, 15.45, 17.5], [4.1, 11.52, 17.5], [1.64, 15.67, 17.5], [1.98, 12.52, 18.84], [4.44, 14.64, 18.82], [4.91, 12.73, 19.06], [2.46, 14.44, 19.02], [2.43, 11.76, 20.65], [4.91, 15.45, 20.58], [4.43, 11.96, 20.81], [1.98, 15.23, 20.74], [2.37, 14.53, 22.16], [4.82, 12.73, 22.2], [4.08, 14.27, 22.16], [1.62, 12.99, 22.2], [1.97, 15.4, 23.42], [4.38, 11.96, 23.53], [0.07, 15.59, 23.42], [2.45, 11.78, 23.68], [3.24, 10.92, 43.61], [3.5, 12.62, 42.92], [2.03, 13.11, 42.42], [4.39, 12.3, 41.54], [0.97, 13.59, 40.77], [1.55, 11.57, 40.04], [3.88, 10.73, 39.05], [2.37, 11.29, 38.62], [2.63, 13.0, 38.02], [0.72, 11.83, 37.33], [0.96, 13.54, 36.74], [3.41, 10.9, 36.32], [1.76, 13.23, 35.3], [2.37, 11.25, 34.62], [3.97, 12.53, 33.94], [1.33, 11.6, 32.91], [4.76, 12.22, 32.49], [4.02, 10.67, 31.9], [3.09, 12.76, 31.22], [2.35, 11.21, 30.67], [0.83, 11.75, 30.27], [3.15, 10.94, 29.21], [3.71, 9.1, 28.48], [1.4, 13.37, 27.98], [3.8, 12.68, 26.94], [2.3, 13.17, 26.59], [1.63, 11.78, 25.61], [4.22, 14.19, 43.61], [4.48, 15.88, 42.92], [3.01, 0.06, 42.42], [0.46, 15.57, 41.54], [1.95, 0.54, 40.77], [2.53, 14.83, 40.04], [4.86, 13.99, 39.05], [3.36, 14.55, 38.62], [3.61, 16.26, 38.02], [1.7, 15.09, 37.33], [1.94, 0.49, 36.74], [4.39, 14.16, 36.32], [2.74, 0.18, 35.3], [3.35, 14.51, 34.62], [0.03, 15.79, 33.94], [2.31, 14.86, 32.91], [0.82, 15.49, 32.49], [0.08, 13.94, 31.9], [4.07, 16.03, 31.22], [3.3, 14.49, 30.69], [1.79, 15.04, 30.29], [4.11, 14.22, 29.24], [4.71, 12.26, 28.66], [2.38, 0.31, 28.04], [4.72, 15.89, 26.88], [3.14, 16.27, 26.61], [2.42, 14.79, 25.92], [0.28, 1.13, 43.61], [0.54, 2.83, 42.92], [4.0, 3.32, 42.42], [1.44, 2.52, 41.54], [2.94, 3.8, 40.77], [3.52, 1.78, 40.04], [0.92, 0.94, 39.05], [4.34, 1.5, 38.62], [4.6, 3.21, 38.02], [2.68, 2.04, 37.33], [2.93, 3.75, 36.74], [0.46, 1.11, 36.32], [3.73, 3.44, 35.3], [4.33, 1.46, 34.62], [1.01, 2.74, 33.94], [3.29, 1.81, 32.91], [1.81, 2.44, 32.49], [1.06, 0.89, 31.9], [0.14, 2.98, 31.22], [4.27, 1.44, 30.67], [2.78, 2.03, 30.23], [0.16, 1.14, 29.25], [0.72, 15.49, 28.64], [3.14, 3.63, 27.67], [0.54, 2.49, 26.86], [3.97, 2.96, 26.35], [2.99, 1.48, 25.68], [1.27, 4.4, 43.61], [1.53, 6.09, 42.92], [0.06, 6.58, 42.42], [2.43, 5.78, 41.54], [3.92, 7.06, 40.77], [4.5, 5.04, 40.04], [1.91, 4.21, 39.05], [0.4, 4.77, 38.62], [0.66, 6.47, 38.02], [3.67, 5.3, 37.33], [3.91, 7.01, 36.74], [1.44, 4.37, 36.32], [4.71, 6.7, 35.3], [0.4, 4.72, 34.62], [2.0, 6.01, 33.94], [4.28, 5.07, 32.91], [2.79, 5.7, 32.49], [2.05, 4.15, 31.9], [1.12, 6.24, 31.22], [0.41, 4.68, 30.6], [3.84, 5.25, 30.14], [1.22, 4.47, 29.15], [1.68, 2.4, 28.54], [4.11, 6.68, 26.86], [1.57, 6.59, 25.54], [0.01, 7.12, 25.47], [4.15, 4.23, 25.28], [2.25, 7.66, 43.61], [2.51, 9.36, 42.92], [1.05, 9.84, 42.42], [3.41, 9.04, 41.54], [4.9, 10.32, 40.77], [0.57, 8.31, 40.04], [2.89, 7.47, 39.05], [1.39, 8.03, 38.62], [1.64, 9.74, 38.02], [4.65, 8.56, 37.33], [4.9, 10.27, 36.74], [2.42, 7.63, 36.32], [0.77, 9.96, 35.3], [1.38, 7.99, 34.62], [2.98, 9.27, 33.94], [0.34, 8.34, 32.91], [3.77, 8.96, 32.49], [3.03, 7.41, 31.9], [2.11, 9.5, 31.22], [1.48, 7.89, 30.53], [0.01, 8.43, 29.98], [2.38, 7.56, 29.12], [2.94, 5.56, 28.36], [0.36, 10.35, 27.65], [2.61, 9.36, 26.77], [1.25, 10.1, 26.27], [0.13, 8.93, 25.4]], "relaxed_positions_A": [[2.55, 3.49, 6.88], [0.09, 1.95, 6.88], [4.45, 3.79, 6.8], [1.99, 1.64, 6.79], [2.39, 0.88, 8.15], [4.85, 4.56, 8.15], [4.11, 0.65, 8.16], [1.65, 4.79, 8.17], [2.0, 1.65, 9.52], [4.46, 3.79, 9.52], [0.0, 1.85, 9.75], [2.47, 3.58, 9.75], [2.46, 0.87, 11.3], [4.92, 4.57, 11.3], [4.45, 1.07, 11.5], [1.99, 4.37, 11.5], [2.4, 3.59, 12.84], [4.86, 1.85, 12.84], [4.1, 3.36, 12.84], [1.64, 2.08, 12.84], [1.99, 4.37, 14.19], [4.45, 1.07, 14.19], [4.92, 4.57, 14.38], [2.46, 0.87, 14.38], [2.46, 3.58, 15.96], [4.92, 1.85, 15.96], [4.45, 3.79, 16.15], [1.99, 1.65, 16.15], [2.4, 0.87, 17.5], [4.86, 4.57, 17.5], [4.1, 0.64, 17.5], [1.64, 4.79, 17.5], [1.99, 1.66, 18.83], [4.45, 3.79, 18.84], [4.92, 1.87, 19.01], [2.46, 3.58, 19.01], [2.46, 0.87, 20.59], [4.92, 4.59, 20.6], [4.45, 1.09, 20.76], [1.99, 4.4, 20.73], [2.38, 3.63, 22.11], [4.86, 1.87, 22.12], [4.09, 3.4, 22.1], [1.65, 2.11, 22.1], [1.94, 4.4, 23.43], [4.49, 1.14, 23.48], [0.04, 4.47, 23.6], [2.54, 0.94, 23.58], [2.55, 8.92, 6.88], [0.09, 7.39, 6.88], [4.45, 9.23, 6.8], [1.99, 7.08, 6.79], [2.39, 6.32, 8.15], [4.85, 10.0, 8.15], [4.11, 6.09, 8.16], [1.65, 10.23, 8.17], [2.0, 7.09, 9.52], [4.46, 9.23, 9.52], [0.0, 7.29, 9.75], [2.47, 9.02, 9.75], [2.46, 6.3, 11.3], [4.92, 10.01, 11.3], [4.45, 6.5, 11.5], [1.99, 9.81, 11.5], [2.4, 9.02, 12.84], [4.86, 7.29, 12.84], [4.1, 8.8, 12.84], [1.64, 7.51, 12.84], [1.99, 9.81, 14.19], [4.45, 6.5, 14.19], [4.92, 10.01, 14.38], [2.46, 6.3, 14.38], [2.46, 9.02, 15.96], [4.92, 7.29, 15.96], [4.45, 9.22, 16.15], [1.99, 7.09, 16.15], [2.4, 6.31, 17.5], [4.86, 10.01, 17.5], [4.1, 6.08, 17.5], [1.64, 10.23, 17.5], [1.98, 7.09, 18.86], [4.45, 9.22, 18.86], [4.91, 7.28, 19.08], [2.45, 9.03, 19.06], [2.43, 6.33, 20.66], [4.91, 10.05, 20.61], [4.42, 6.52, 20.96], [1.97, 9.8, 20.85], [2.35, 9.08, 22.26], [4.84, 7.36, 22.26], [4.07, 8.84, 22.23], [1.61, 7.54, 22.28], [1.96, 9.9, 23.56], [4.4, 6.63, 23.72], [4.91, 10.15, 23.54], [2.45, 6.21, 23.75], [2.55, 14.36, 6.88], [0.09, 12.83, 6.88], [4.45, 14.67, 6.8], [1.99, 12.52, 6.79], [2.39, 11.76, 8.15], [4.85, 15.43, 8.15], [4.11, 11.53, 8.16], [1.65, 15.66, 8.17], [2.0, 12.52, 9.52], [4.46, 14.67, 9.52], [0.0, 12.73, 9.75], [2.47, 14.46, 9.75], [2.46, 11.74, 11.3], [4.92, 15.45, 11.3], [4.45, 11.94, 11.5], [1.99, 15.25, 11.5], [2.4, 14.46, 12.84], [4.86, 12.73, 12.84], [4.1, 14.24, 12.84], [1.64, 12.95, 12.84], [1.99, 15.25, 14.19], [4.45, 11.94, 14.19], [4.92, 15.45, 14.38], [2.46, 11.74, 14.38], [2.46, 14.46, 15.96], [4.92, 12.73, 15.96], [4.45, 14.66, 16.15], [1.99, 12.53, 16.15], [2.4, 11.74, 17.5], [4.86, 15.45, 17.5], [4.1, 11.52, 17.5], [1.64, 15.67, 17.5], [1.98, 12.52, 18.85], [4.44, 14.65, 18.83], [4.92, 12.73, 19.05], [2.46, 14.44, 19.01], [2.44, 11.77, 20.65], [4.92, 15.47, 20.57], [4.44, 11.97, 20.82], [1.99, 15.24, 20.74], [2.37, 14.54, 22.15], [4.82, 12.76, 22.2], [4.08, 14.29, 22.15], [1.61, 13.0, 22.19], [1.97, 15.39, 23.43], [4.39, 12.0, 23.54], [0.07, 15.6, 23.42], [2.46, 11.8, 23.62], [3.23, 10.89, 43.59], [3.49, 12.59, 42.91], [2.03, 13.08, 42.41], [4.39, 12.28, 41.53], [0.97, 13.56, 40.76], [1.55, 11.54, 40.03], [3.87, 10.7, 39.04], [2.37, 11.26, 38.61], [2.63, 12.97, 38.0], [0.72, 11.8, 37.32], [0.96, 13.51, 36.73], [3.41, 10.87, 36.31], [1.76, 13.2, 35.29], [2.37, 11.22, 34.61], [3.96, 12.5, 33.93], [1.33, 11.57, 32.9], [4.76, 12.19, 32.48], [4.02, 10.64, 31.89], [3.09, 12.73, 31.21], [2.36, 11.18, 30.63], [0.83, 11.72, 30.25], [3.16, 10.9, 29.19], [3.76, 9.03, 28.39], [1.42, 13.36, 27.99], [3.81, 12.68, 26.93], [2.3, 13.16, 26.58], [1.63, 11.77, 25.62], [4.22, 14.16, 43.59], [4.48, 15.85, 42.91], [3.01, 0.03, 42.41], [0.46, 15.54, 41.53], [1.95, 0.51, 40.76], [2.53, 14.8, 40.03], [4.86, 13.96, 39.04], [3.35, 14.52, 38.61], [3.61, 16.23, 38.0], [1.7, 15.06, 37.32], [1.94, 0.46, 36.73], [4.39, 14.13, 36.31], [2.74, 0.15, 35.29], [3.35, 14.48, 34.61], [0.03, 15.76, 33.93], [2.31, 14.83, 32.9], [0.82, 15.46, 32.48], [0.08, 13.91, 31.89], [4.07, 16.0, 31.21], [3.3, 14.46, 30.66], [1.78, 15.02, 30.29], [4.11, 14.19, 29.23], [4.75, 12.19, 28.59], [2.38, 0.27, 28.04], [4.71, 15.84, 26.87], [3.15, 16.25, 26.59], [2.39, 14.78, 25.91], [0.28, 1.1, 43.59], [0.54, 2.8, 42.91], [4.0, 3.29, 42.41], [1.44, 2.49, 41.53], [2.93, 3.77, 40.76], [3.52, 1.75, 40.03], [0.92, 0.91, 39.04], [4.34, 1.47, 38.61], [4.59, 3.18, 38.0], [2.68, 2.01, 37.32], [2.93, 3.72, 36.73], [0.45, 1.08, 36.31], [3.72, 3.41, 35.29], [4.33, 1.43, 34.61], [1.01, 2.71, 33.93], [3.29, 1.78, 32.9], [1.81, 2.41, 32.48], [1.06, 0.86, 31.89], [0.14, 2.95, 31.21], [4.27, 1.41, 30.64], [2.77, 2.0, 30.23], [0.16, 1.11, 29.22], [0.76, 15.41, 28.59], [3.18, 3.57, 27.69], [0.58, 2.47, 26.84], [4.02, 2.96, 26.33], [3.04, 1.47, 25.71], [1.27, 4.37, 43.59], [1.53, 6.06, 42.91], [0.06, 6.55, 42.41], [2.43, 5.75, 41.53], [3.92, 7.03, 40.76], [4.5, 5.01, 40.03], [1.91, 4.18, 39.04], [0.4, 4.74, 38.61], [0.66, 6.44, 38.0], [3.67, 5.27, 37.32], [3.91, 6.98, 36.73], [1.44, 4.34, 36.31], [4.71, 6.67, 35.29], [0.4, 4.69, 34.61], [2.0, 5.98, 33.93], [4.28, 5.04, 32.9], [2.79, 5.67, 32.48], [2.05, 4.12, 31.89], [1.12, 6.21, 31.21], [0.41, 4.65, 30.56], [3.83, 5.22, 30.11], [1.22, 4.43, 29.13], [1.73, 2.33, 28.48], [4.12, 6.71, 26.94], [1.58, 6.55, 25.57], [0.02, 7.09, 25.5], [4.19, 4.27, 25.32], [2.25, 7.63, 43.59], [2.51, 9.33, 42.91], [1.04, 9.81, 42.41], [3.41, 9.01, 41.53], [4.9, 10.29, 40.76], [0.57, 8.28, 40.03], [2.89, 7.44, 39.04], [1.39, 8.0, 38.61], [1.64, 9.71, 38.0], [4.65, 8.53, 37.32], [4.9, 10.24, 36.73], [2.42, 7.6, 36.31], [0.77, 9.93, 35.29], [1.38, 7.96, 34.61], [2.98, 9.24, 33.93], [0.34, 8.31, 32.9], [3.77, 8.93, 32.48], [3.03, 7.38, 31.89], [2.1, 9.47, 31.21], [1.47, 7.87, 30.51], [-0.01, 8.41, 29.97], [2.36, 7.56, 29.11], [2.98, 5.53, 28.28], [0.38, 10.33, 27.63], [2.64, 9.34, 26.73], [1.27, 10.07, 26.23], [0.16, 8.89, 25.4]], "largest_force_eV_per_A": 0.03}, "notes_on_the_results": {"warnings": ["The joined cell has rearranged, moving an atom of O in MgV₂O₆ by 1.4 Å, and another search could end elsewhere.", "The crystals have begun to react or mix, and the values include that. These atoms have lost at least half of their shortest bonds to their own crystal, and are bonded to the other: 1 O of MgV₂O₆ (from V to Zn)."]}, "run_times": ["structure search with the learned potential PET-MAD and D3 (279 atoms): 711 s on 16 vCPUs (AMD EPYC).", "r²SCAN+rVV10 potentials and edges of a bulk crystal in our DFT code, 2 runs (9 to 12 atoms): 5 to 6 s each on 16 vCPUs (AMD EPYC).", "HSE06 band edges of a bulk crystal in our DFT code, 2 runs (9 to 12 atoms): 9 to 11 s each on 16 vCPUs (AMD EPYC, Intel Xeon).", "r²SCAN+rVV10 relaxation of a slab in our DFT code, 3 runs (135 to 279 atoms): 131 to 1,356 s each on 16 vCPUs (AMD EPYC).", "r²SCAN+rVV10 single point of a slab in our DFT code, 3 runs (135 to 279 atoms): 71 to 278 s each on 16 vCPUs (AMD EPYC)."]}